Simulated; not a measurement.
{"material": "F-43m BAs(110) on Pn-3m SiC₂N₄(110)", "family": "junctions of semiconductors and insulators", "design": {"substrate": "SiC2N4", "film": "BAs", "fit": 1}, "method": "One abrupt interface between two stoichiometric slabs in vacuum, at 0 K, with the film strained to the substrate. Indices are on the axes of each space group's standard setting. Each crystal was relaxed beforehand in r²SCAN+rVV10 in VASP. The learned potential PET-MAD ranked its faces and endings, and with D3 chose the arrangement, and but for magnetic metals and some other magnets set the film's thinning and inner displacements and each slab's far face, which DFT holds as they are. r²SCAN+rVV10 in our DFT code (PAW, 480 eV, dipole correction) relaxed up to 6 Å on each side of the interface, and the same atoms of each slab alone, for up to three pairs of endings. The values are those of the pair with the highest work of separation less the cost of its two cuts, which is the potential's less what the bare slabs gain in DFT. Band edges are those of the unstrained bulk crystals in HSE06, plus any spin–orbit shift from r²SCAN in VASP, lined up by the atoms' potentials in each slab's middle, and followed to the interface along any field there.", "check_against_measurements": {"summary": "The valence offsets were compared with published measurements on 103 pairs, whatever face was measured, and the conduction offsets on 40, many of them derived from measured gaps. They were 0.91 and 0.93 eV off (root mean square). Half of the valence offsets were within 0.38 eV, but 19 missed by over 1 eV, and the worst by 3.9 eV. Sorted afterwards, those with a face that is said to be made neutral by a partly filled plane, or with a warning of a field, did no better than predicting no change, and those with a gap of over 6 eV were about 1.2 eV off. The work and the dipole are unchecked. About a fifth of the library was added after this comparison: most of its magnets, ordered alloys and semimetals, every crystal of over 24 atoms, and those with Pr, Nd or a noble gas.", "properties": {"valence offset": {"bar": "missed, with a mean error in a change of 0.92 eV, against a bar of 0.35 and 1.76 for predicting no change", "least_change_taken_as_resolved": "0.95 eV"}, "conduction offset": {"bar": "missed, with a mean error in a change of 0.70 eV, against a bar of 0.35 and 1.42 for predicting no change", "least_change_taken_as_resolved": "0.95 eV"}}}, "known_limit": "Our DFT code often warns that a k-mesh, which is shifted off Γ, lacks the crystal's symmetry. For 107 bulk crystals with that warning, the HSE06 gaps were within 0.1 eV of VASP's. Its effect on the slabs is untested.", "warnings": ["Nothing tests how far the two crystals would react in time, or whether this interface could be grown. Other faces, endings or oxygen contents can give very different values."], "caution": "Some of these results are doubtful; see the notes after them.", "substrate": {"formula": "SiC2N4", "space_group": "Pn-3m", "lattice_lengths_A": [6.639, 6.639, 6.639], "face": "(110)", "cells_in_the_ending": 1, "outer_planes_before_relaxing": "N, C at 1.0 Å, N at 2.0 Å (the cut goes through a plane of N₂, and leaves it partly filled, with N)", "on_the_relaxed_bare_face": "each element's outermost atom lies at a depth of 0.0 Å for N, 0.0 Å for C and 0.7 Å for Si", "hse06_gap_eV": 5.56, "r2scan_rvv10_gap_without_spin_orbit_coupling_eV": 4.79, "spin_orbit_coupling_included": false, "bare_ionisation_energy_eV": 7.14, "bare_electron_affinity_eV": 1.58}, "film": {"formula": "BAs", "space_group": "F-43m", "lattice_lengths_A": [4.78, 4.78, 4.78], "face": "(110)", "cells_in_the_ending": 1, "outer_planes_before_relaxing": "BAs, BAs at 1.7 Å", "on_the_relaxed_bare_face": "each element's outermost atom lies at a depth of 0.0 Å for As and 0.6 Å for B", "note": "The lattice lengths are the unstrained crystal's, and the bare levels the strained film's.", "hse06_gap_eV": 1.75, "r2scan_rvv10_gap_without_spin_orbit_coupling_eV": 1.34, "spin_orbit_coupling_included": true, "bare_ionisation_energy_eV": 5.33, "bare_electron_affinity_eV": 3.57}, "fit": "4 cells of BAs(110) on 1 of SiC₂N₄(110), with [1-10] along [001], in 62.3 Å² and 168 atoms; the film is strained by −1.8% and −1.8% in the plane and +0.7% along its normal", "values": {"valence_offset_eV": 2.15, "conduction_offset_eV": -1.66, "work_of_separation_J_per_m2": 0.76, "shortest_distance_across_A": 1.45, "interface_dipole_eV": 0.34, "alignment": "straddling (type I), with the lower conduction edge in BAs and the higher valence edge in BAs"}, "standard_errors": {"valence_offset_eV": 0.08, "conduction_offset_eV": 0.08, "interface_dipole_eV": 0.08}, "definitions": {"valence_offset_eV": "The film's valence edge less the substrate's.", "conduction_offset_eV": "The film's conduction edge less the substrate's.", "work_of_separation_J_per_m2": "The energy to part the interface into two relaxed slabs, with the film still strained.", "shortest_distance_across_A": "The shortest distance between an atom of the substrate and one of the film.", "interface_dipole_eV": "How far joining raises the film's levels against the substrate's, from where a common vacuum level puts them.", "standard_errors": "Rough allowances for tied endings, a field in a slab, charge in r²SCAN's bands or a semimetal's gap on the k-mesh. They aren't statistical, and leave out the method's own error."}, "search": ["the learned potential PET-MAD, with D3's dispersion, relaxed 32 placings, and has a work of separation of 0.40 J/m² for this one", "SiC₂N₄ ends, before relaxing and in one cell of its face, in N, C at 1.0 Å, N at 2.0 Å (the cut goes through a plane of N₂, and leaves it partly filled, with N)", "BAs ends, before relaxing and in one cell of its face, in BAs, BAs at 1.7 Å"], "other_endings": [], "bonding": "shortest distance across 1.45 Å (B–N, the film's atom first); contacts within 1.17 times their covalent radii and 0.7 Å of both atoms' shortest: B–N 1.6 per nm² at 1.45 Å, As–Si 1.6 per nm² at 2.46 Å", "structure": {"cell_A": [[6.639, 0.0, 0.0], [0.0, 9.39, 0.0], [0.0, 0.0, 56.0]], "symbols": "N C N Si Si C C N N N N N N C C N N Si Si C C N N N N N N C C N N Si Si C C N N N N N N C C N N Si Si C C N N N N N C N B As B As B As B As B As B As B As B As B As B As B As B As B As B As B As B As B As B As B As B As B As B As B As B As B As B As B As B As B As B As B As B As B As B As B As B As B As B As B As B As B As B As B As B As B As B As B As B As B As B As B As B As B As B As B As B As", "substrate_atoms": 56, "positions_from_the_learned_potential_A": [[1.83, 4.97, 6.93], [1.46, 5.06, 8.04], [1.13, 5.14, 9.27], [6.59, 5.15, 10.37], [3.69, 0.44, 10.9], [4.73, 7.36, 10.5], [5.07, 2.67, 10.27], [3.88, 8.24, 10.75], [5.46, 6.46, 10.29], [4.66, 1.5, 10.15], [5.55, 3.74, 10.34], [2.43, 1.0, 11.8], [0.52, 5.23, 11.96], [1.7, 0.45, 12.63], [1.46, 4.98, 12.69], [0.97, 0.0, 13.43], [2.35, 4.69, 13.43], [0.0, 0.0, 14.8], [3.32, 4.69, 14.8], [4.98, 2.35, 14.8], [4.98, 7.04, 14.8], [4.29, 3.33, 14.8], [5.67, 1.37, 14.8], [4.29, 6.06, 14.8], [5.67, 8.02, 14.8], [2.35, 4.69, 16.17], [0.97, 0.0, 16.17], [1.66, 4.69, 17.15], [1.66, 0.0, 17.15], [0.97, 4.69, 18.13], [2.35, 0.0, 18.13], [0.0, 4.69, 19.5], [3.32, 0.0, 19.5], [4.98, 7.04, 19.5], [4.98, 2.35, 19.5], [4.29, 8.02, 19.5], [5.67, 6.06, 19.5], [4.29, 1.37, 19.5], [5.67, 3.33, 19.5], [2.22, 9.25, 20.79], [0.98, 4.73, 20.93], [1.13, 0.2, 21.14], [1.61, 4.79, 21.96], [6.59, 0.55, 21.39], [2.31, 4.7, 22.99], [6.01, 1.08, 22.91], [3.34, 5.7, 23.82], [5.06, 3.75, 23.23], [4.11, 8.33, 23.42], [4.94, 4.97, 23.47], [5.24, 2.6, 22.91], [3.35, 7.34, 23.39], [4.77, 9.34, 23.4], [0.72, 1.24, 23.93], [1.03, 2.07, 24.8], [1.43, 2.86, 25.62], [6.34, 1.69, 48.53], [4.68, 2.69, 49.07], [4.68, 8.45, 47.21], [6.34, 0.23, 47.18], [6.34, 1.4, 45.47], [4.68, 2.59, 45.49], [4.68, 3.74, 43.79], [6.34, 0.24, 43.79], [6.34, 1.4, 42.08], [4.68, 2.58, 42.08], [4.68, 3.74, 40.38], [6.34, 0.24, 40.38], [6.34, 1.4, 38.68], [4.68, 2.58, 38.68], [4.68, 8.44, 36.98], [6.34, 0.24, 36.98], [6.34, 1.4, 35.27], [4.68, 2.58, 35.27], [4.68, 3.74, 33.57], [6.34, 0.24, 33.57], [6.34, 1.4, 31.87], [4.68, 2.58, 31.87], [4.66, 3.75, 30.17], [6.35, 0.26, 30.16], [6.35, 1.44, 28.45], [4.67, 2.62, 28.42], [4.75, 4.09, 27.02], [6.3, 0.28, 26.7], [6.34, 6.38, 48.53], [4.68, 7.38, 49.07], [4.68, 3.75, 47.21], [6.34, 4.92, 47.18], [6.34, 6.1, 45.47], [4.68, 7.29, 45.49], [4.68, 8.44, 43.79], [6.34, 4.93, 43.79], [6.34, 6.09, 42.08], [4.68, 7.28, 42.08], [4.68, 8.44, 40.38], [6.34, 4.93, 40.38], [6.34, 6.09, 38.68], [4.68, 7.28, 38.68], [4.68, 3.74, 36.98], [6.34, 4.93, 36.98], [6.34, 6.09, 35.27], [4.68, 7.28, 35.27], [4.68, 8.44, 33.57], [6.34, 4.93, 33.57], [6.34, 6.09, 31.87], [4.68, 7.28, 31.87], [4.68, 8.45, 30.19], [6.31, 4.93, 30.17], [6.33, 6.06, 28.44], [4.69, 7.25, 28.5], [4.64, 8.71, 27.2], [6.38, 5.11, 26.57], [3.02, 1.69, 48.53], [1.36, 2.69, 49.07], [1.36, 8.45, 47.21], [3.02, 0.23, 47.18], [3.02, 1.4, 45.47], [1.36, 2.59, 45.49], [1.36, 3.74, 43.79], [3.02, 0.24, 43.79], [3.02, 1.4, 42.08], [1.36, 2.58, 42.08], [1.36, 3.74, 40.38], [3.02, 0.24, 40.38], [3.02, 1.4, 38.68], [1.36, 2.58, 38.68], [1.36, 8.44, 36.98], [3.02, 0.24, 36.98], [3.02, 1.4, 35.27], [1.36, 2.58, 35.27], [1.36, 3.74, 33.57], [3.02, 0.24, 33.57], [3.02, 1.4, 31.87], [1.36, 2.58, 31.87], [1.32, 3.75, 30.16], [3.02, 0.26, 30.17], [3.01, 1.42, 28.44], [1.37, 2.63, 28.45], [1.39, 3.81, 26.73], [3.01, 0.29, 26.62], [3.02, 6.38, 48.53], [1.36, 7.38, 49.07], [1.36, 3.75, 47.21], [3.02, 4.92, 47.18], [3.02, 6.1, 45.47], [1.36, 7.29, 45.49], [1.36, 8.44, 43.79], [3.02, 4.93, 43.79], [3.02, 6.09, 42.08], [1.36, 7.28, 42.08], [1.36, 8.44, 40.38], [3.02, 4.93, 40.38], [3.02, 6.09, 38.68], [1.36, 7.28, 38.68], [1.36, 3.74, 36.98], [3.02, 4.93, 36.98], [3.02, 6.09, 35.27], [1.36, 7.28, 35.27], [1.36, 8.44, 33.57], [3.02, 4.93, 33.57], [3.02, 6.09, 31.87], [1.36, 7.28, 31.87], [1.36, 8.43, 30.17], [2.99, 4.93, 30.15], [3.03, 6.1, 28.38], [1.35, 7.23, 28.47], [1.34, 8.74, 27.18], [3.05, 5.05, 26.54]], "relaxed_positions_A": [[1.83, 4.97, 6.93], [1.46, 5.06, 8.04], [1.13, 5.14, 9.27], [6.59, 5.15, 10.37], [3.69, 0.44, 10.9], [4.73, 7.36, 10.5], [5.07, 2.67, 10.27], [3.88, 8.24, 10.75], [5.46, 6.46, 10.29], [4.66, 1.5, 10.15], [5.55, 3.74, 10.34], [2.43, 1.0, 11.8], [0.52, 5.23, 11.96], [1.7, 0.45, 12.63], [1.46, 4.98, 12.69], [0.97, 0.0, 13.43], [2.35, 4.69, 13.43], [0.0, 0.0, 14.8], [3.32, 4.69, 14.8], [4.98, 2.35, 14.8], [4.98, 7.04, 14.8], [4.29, 3.33, 14.8], [5.67, 1.37, 14.8], [4.29, 6.06, 14.8], [5.67, 8.02, 14.8], [2.35, 4.69, 16.17], [0.97, 0.0, 16.17], [1.66, 4.69, 17.15], [1.66, 0.0, 17.15], [0.97, 4.69, 18.13], [2.35, 0.0, 18.13], [0.0, 4.69, 19.5], [3.32, 0.0, 19.5], [4.98, 7.04, 19.5], [4.98, 2.35, 19.5], [4.29, 8.02, 19.5], [5.67, 6.06, 19.5], [4.29, 1.37, 19.5], [5.67, 3.33, 19.5], [2.29, 9.32, 20.83], [0.94, 4.72, 20.92], [1.12, 0.18, 21.02], [1.38, 5.05, 22.0], [6.58, 0.39, 21.22], [1.79, 5.37, 23.09], [6.0, 0.93, 22.74], [3.2, 5.55, 24.05], [4.65, 3.34, 23.07], [4.44, 8.07, 23.62], [4.35, 4.45, 23.47], [4.98, 2.28, 22.6], [3.74, 7.13, 23.93], [5.1, 9.04, 23.38], [0.77, 1.32, 23.58], [0.97, 2.17, 24.44], [1.26, 2.97, 25.26], [6.28, 1.7, 48.29], [4.62, 2.7, 48.84], [4.62, 8.46, 46.97], [6.28, 0.24, 46.95], [6.28, 1.42, 45.23], [4.61, 2.61, 45.26], [4.61, 3.76, 43.55], [6.27, 0.25, 43.55], [6.27, 1.41, 41.85], [4.61, 2.6, 41.85], [4.61, 3.76, 40.15], [6.27, 0.25, 40.15], [6.27, 1.41, 38.44], [4.61, 2.6, 38.44], [4.61, 8.45, 36.74], [6.27, 0.25, 36.74], [6.27, 1.41, 35.04], [4.61, 2.6, 35.04], [4.61, 3.76, 33.34], [6.27, 0.25, 33.34], [6.27, 1.41, 31.64], [4.61, 2.6, 31.63], [4.61, 3.77, 29.96], [6.28, 0.26, 29.93], [6.29, 1.44, 28.25], [4.63, 2.61, 28.24], [4.7, 4.04, 26.84], [6.23, 0.35, 26.43], [6.28, 6.4, 48.29], [4.62, 7.4, 48.84], [4.62, 3.77, 46.97], [6.28, 4.94, 46.95], [6.28, 6.11, 45.23], [4.61, 7.3, 45.26], [4.61, 8.45, 43.55], [6.27, 4.95, 43.55], [6.27, 6.11, 41.85], [4.61, 7.29, 41.85], [4.61, 8.45, 40.15], [6.27, 4.95, 40.15], [6.27, 6.11, 38.44], [4.61, 7.29, 38.44], [4.61, 3.76, 36.74], [6.27, 4.95, 36.74], [6.27, 6.11, 35.04], [4.61, 7.29, 35.04], [4.61, 8.45, 33.34], [6.27, 4.95, 33.34], [6.27, 6.11, 31.64], [4.61, 7.29, 31.63], [4.61, 8.47, 29.96], [6.28, 4.94, 29.93], [6.26, 6.08, 28.23], [4.61, 7.26, 28.26], [4.59, 8.73, 26.95], [6.29, 5.12, 26.34], [2.96, 1.7, 48.29], [1.3, 2.7, 48.84], [1.3, 8.46, 46.97], [2.96, 0.24, 46.95], [2.96, 1.42, 45.23], [1.3, 2.61, 45.26], [1.29, 3.76, 43.55], [2.95, 0.25, 43.55], [2.95, 1.41, 41.85], [1.3, 2.6, 41.85], [1.29, 3.76, 40.15], [2.95, 0.25, 40.15], [2.95, 1.41, 38.44], [1.3, 2.6, 38.44], [1.29, 8.45, 36.74], [2.95, 0.25, 36.74], [2.95, 1.41, 35.04], [1.3, 2.6, 35.04], [1.29, 3.76, 33.34], [2.95, 0.25, 33.34], [2.95, 1.41, 31.64], [1.3, 2.6, 31.63], [1.29, 3.76, 29.93], [2.96, 0.27, 29.92], [2.95, 1.44, 28.22], [1.3, 2.63, 28.22], [1.24, 3.77, 26.47], [2.95, 0.34, 26.36], [2.96, 6.4, 48.29], [1.3, 7.4, 48.84], [1.3, 3.77, 46.97], [2.96, 4.94, 46.95], [2.96, 6.11, 45.23], [1.3, 7.3, 45.26], [1.29, 8.45, 43.55], [2.95, 4.95, 43.55], [2.95, 6.11, 41.85], [1.3, 7.29, 41.85], [1.29, 8.45, 40.15], [2.95, 4.95, 40.15], [2.95, 6.11, 38.44], [1.3, 7.29, 38.44], [1.29, 3.76, 36.74], [2.95, 4.95, 36.74], [2.95, 6.11, 35.04], [1.3, 7.29, 35.04], [1.29, 8.45, 33.34], [2.95, 4.95, 33.34], [2.95, 6.11, 31.64], [1.3, 7.29, 31.63], [1.3, 8.46, 29.95], [2.95, 4.94, 29.91], [2.95, 6.12, 28.19], [1.28, 7.27, 28.23], [1.28, 8.76, 26.91], [2.95, 4.94, 26.41]], "largest_force_eV_per_A": 0.034}, "notes_on_the_results": {"warnings": ["The slab of SiC₂N₄ carries a field, by which its levels are put 0.52 eV higher at the interface than in its middle. The values are less sure for that.", "Alone, the slab of SiC₂N₄ has states deep in its gap, as a face that isn't fully reconstructed does. Its bare levels, the dipole and the work may therefore be far from a real surface's, and so may the line-up where the crystals hardly bond.", "The joined cell has rearranged, moving an atom of N in SiC₂N₄ by 3.9 Å, and another search could end elsewhere.", "Alone, the slab of SiC₂N₄ has rearranged, moving an atom of N by 4.1 Å. Its bare levels are that slab's, and the work is measured against it.", "In the joined cell, through much of the slab of SiC₂N₄, some distances between neighbours have changed by about 0.8 Å beyond any strain, so it may no longer have the structure that is named."]}, "run_times": ["structure search with the learned potential PET-MAD and D3 (168 atoms): 657 s on 16 vCPUs (AMD EPYC).", "r²SCAN+rVV10 potentials and edges of a bulk crystal in our DFT code, 2 runs (2 to 14 atoms): 4 to 5 s each on 16 vCPUs (AMD EPYC).", "HSE06 band edges of a bulk crystal in our DFT code, 2 runs (2 to 14 atoms): 7 to 8 s each on 16 vCPUs (AMD EPYC, Intel Xeon).", "r²SCAN+rVV10 relaxation of a slab in our DFT code, 3 runs (56 to 168 atoms): 115 to 783 s each on 16 vCPUs (AMD EPYC, Intel Xeon).", "r²SCAN+rVV10 single point of a slab in our DFT code, 3 runs (56 to 168 atoms): 29 to 142 s each on 16 vCPUs (AMD EPYC)."]}